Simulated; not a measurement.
{"formula": "Y4Au9Al13", "space_group": "P-6m2", "property": "plasma frequency and Fermi velocity", "method": {"name": "r²SCAN", "program": "The DFT code and BoltzTraP2 26.3.1", "known_error": "In our tests on 28 metals, its plasma frequencies missed the measured ones by 13% in the median and were mostly too high, most of all in the magnets Fe and FeSn, at 1.7 and 2.6 times the measured."}, "notes": ["BoltzTraP2 interpolated the bands from 272 irreducible k-points. The sums over the Fermi surface are at 300 K, without spin–orbit coupling. The plasma frequency is Drude's, unscreened. All electrons are taken to have one mean free path λ, which isn't calculated. Correlations that make electrons heavier are left out."], "values": {"plasma_frequency_eV": 3.75, "rms_fermi_velocity_1e5_m_per_s": 5.32, "resistivity_times_mean_free_path_1e-16_ohm_m2": 19.9, "lowest_plasma_frequency_eV": 3.06, "highest_plasma_frequency_eV": 4.84, "resistivity_times_mean_free_path_along_best_axis_1e-16_ohm_m2": 12.1, "resistivity_times_mean_free_path_along_worst_axis_1e-16_ohm_m2": 29.5}, "structure": {"cell": {"a": 11.652, "c": 4.122}, "sites": [["Y", "1a", 0, 0, 0], ["Y", "3k", 0.4616, 0.5384, 0.5], ["Au", "3j", 0.2113, 0.7887, 0], ["Au", "3j", 0.5788, 0.4212, 0], ["Au", "3k", 0.88, 0.12, 0.5], ["Al", "1c", "1/3", "2/3", 0], ["Al", "3k", 0.1347, 0.8653, 0.5], ["Al", "3k", 0.7514, 0.2486, 0.5], ["Al", "6l", 0.322, 0.0398, 0]], "relaxed_in": "r²SCAN", "starting_structure": "a guess, made by putting other elements into another crystal's structure, and relaxing or resizing it with learned potentials"}, "ground_state": {"method": "r²SCAN", "program": "dft", "energy_above_hull_meV_per_atom": 0, "magnetic_order": "none"}, "notes_on_the_results": {"notes": ["The plasma frequency is 3.06 eV in the ab plane and 4.84 along c, with a root mean square of 3.75. On their own k-mesh, these sums have 0.35 states per eV and atom at the Fermi level.", "The resistivity times λ is 29.5 × 10⁻¹⁶ Ω m² in the ab plane and 12.1 along c, with a harmonic mean of 19.9."]}, "run_times": {"this_property": ["r²SCAN single point with band energies, 7 runs (26 atoms, 160 k-points): from 19 s (bands at 24 k-points) to 2.2 min (bands at 320 k-points) on 16 vCPUs, summing to 8.9 min.", "BoltzTraP2, band interpolation and Boltzmann transport, 4 runs (26 atoms, 12 bands): from 4 s (272 irreducible k-points) to 5 s (120 irreducible k-points) on 4 vCPUs (AMD EPYC), summing to 19 s.", "Together these used 2.4 vCPU-hours."]}}